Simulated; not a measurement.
{"formula": "Mg2Ta2O7", "space_group": "P-1", "property": "orbital make-up of the electronic states", "method": {"name": "r²SCAN, with Löwdin's projections of the states", "program": "our DFT code", "known_error": "In our tests on 61 crystals, our DFT code and VASP agreed within 0.05 eV on a centre and 1 point on a share nine times in ten, but another choice of orbitals often changes a share by 10 to 60% of itself, and typically moves a centre by 0.1 eV, or by 0.3 for an early metal's d and 0.7 for a metal's p."}, "notes": ["Our DFT code projects the states on free atoms' orbitals, made orthogonal by Löwdin's method, and our own script averages over energy, so counts and shares are approximate.", "A shell's centre is the mean energy of the middle 80% of its filled states, over all its element's atoms, and its marks are the means around their 10% and 90% points. Its count includes its share of the bonds, so a formally empty shell has one too.", "What a shell has below the lowest energy that is counted, as in the 2s bands of N, O and F, is left out, so its count can be short.", "Energies are from the valence-band top, and states are counted down to −12 eV. A shell may have gaps between its marks, so its centre is a mean and needn't be a level. Weight in a distant band can pull a mark far out, and the centre too.", "The shares of the highest filled and the lowest empty state are means over any states that are degenerate with them. Those within 0.3 eV can differ, since a flatter band nearby can outweigh that state.", "The rest of the states lies in shells that aren't named, such as most elements' outer s, or in no orbital, as between the atoms. Most metals' empty p shells aren't projected on, so their neighbours' counts and shares take in part of that weight.", "These states are calculated without spin–orbit coupling, which would split Ta 5d.", "The remaining notes are on the crystal's structure and ground state.", "In a wide-gap oxide of Ti, V, Nb, Ta, Mo or W, the gap in r²SCAN is typically 0 to 15% below the measured edge of absorption, by our tests."], "values": {"filled_shells": {"Ta 5d": {"electrons_per_atom": 2.3, "centre_eV": -3.39, "lower_mark_eV": -4.6, "upper_mark_eV": -1.5}, "O 2p": {"electrons_per_atom": 5.1, "centre_eV": -1.98, "lower_mark_eV": -4.2, "upper_mark_eV": -0.4}}, "shares_within_0.3_eV_of_the_valence_band_top_percent": {"O 2p": 98, "Ta 5d": 1, "the rest": 2}, "shares_within_0.3_eV_of_the_conduction_band_bottom_percent": {"Ta 5d": 81, "O 2p": 13, "the rest": 6}, "shares_of_the_highest_filled_state_percent": {"O 2p": 98, "Ta 5d": 1, "the rest": 1}, "shares_of_the_lowest_empty_state_percent": {"Ta 5d": 80, "O 2p": 12, "the rest": 8}}, "structure": {"cell": {"a": 5.26, "b": 5.095, "c": 5.429, "alpha": 102.3, "beta": 101.92, "gamma": 92.88}, "sites": [["Mg", "2i", 0.034, 0.3414, 0.252], ["Ta", "2i", 0.4194, 0.2073, 0.8087], ["O", "1f", 0.5, 0, 0.5], ["O", "2i", 0.1254, 0.3201, 0.6163], ["O", "2i", 0.2594, 0.9268, 0.9398], ["O", "2i", 0.3279, 0.4743, 0.1276]], "relaxed_in": "r²SCAN", "starting_structure": "a guess, made by putting other elements into another crystal's structure, and relaxing or resizing it with learned potentials"}, "ground_state": {"method": "r²SCAN", "program": "our DFT code", "energy_above_hull_meV_per_atom": 41, "magnetic_order": "none"}, "notes_on_the_results": {"notes": ["The remaining notes are on the crystal's structure and ground state.", "The crystal's relaxation began in space group P-1 with 22 atoms in the primitive cell, and ended within 0.03 Å of a smaller cell in that group."]}, "run_times": {"this_property": ["Our DFT code, r²SCAN single point with density of states (11 atoms, 5×5×5 k-mesh, 11×11×11 k-mesh for the density of states): 25 s on 16 vCPUs (AMD EPYC)."]}}